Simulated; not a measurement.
{"material": "amorphous Si₅₇Y₃₀Sc₁₃ oxynitride with 23% N", "family": "silicate, aluminate and oxynitride glasses", "design": {"Al": 0, "Mg": 0, "Sr": 0, "La": 0, "Y": 30, "Sc": 13, "Ta": 0, "Ti": 0, "nitrogen": 23}, "nominal_atomic_percent": {"Si": 21.92, "Y": 11.53, "Sc": 5.0, "O": 47.4, "N": 14.16}, "method": "One small cell of this glass, which a learned potential quenched from the melt. r²SCAN in the DFT code relaxed the atoms without spin, in a cell whose volume the potential had set, and HSE06 was run on the result. A gap lies between a cell's highest filled and lowest empty levels at Γ, so tail and defect states count. The formation energy is from the elements' crystals and O₂ and N₂ molecules, with no correction. The quench is many orders of magnitude faster than any real melt's, and the glass has no hydrogen or pores, so a deposited film may be denser or lighter. This composition may crystallise, unmix or lose nitrogen when it is really melted.", "check_against_measurements": "None of these values has been checked against measurements.", "atoms_in_the_cell": {"N": 11, "O": 37, "Sc": 4, "Si": 17, "Y": 9}, "shows_crystalline_order": false, "formation_energy_ev_per_atom": -2.795, "r2scan_gap_ev": 3.562, "hse06_gap_ev": 4.623, "relaxation": {"converged": true, "steps": 12, "energy_change_ev": -0.211, "largest_force_left_ev_per_angstrom": 0.049}, "structure_from_the_learned_potential": {"cubic_cell_side_angstrom": 10.051, "positions_angstrom": {"N": [[3.227, 1.905, 5.239], [5.03, 2.102, 7.462], [7.53, 4.134, 7.871], [4.342, 7.721, 9.66], [0.185, 4.2, 6.953], [4.481, 4.829, 9.992], [0.923, 5.246, 1.863], [5.738, 4.827, 2.584], [8.513, 9.544, 1.985], [7.11, 8.386, 9.93], [9.615, 2.627, 9.261]], "O": [[0.699, 7.569, 6.758], [5.776, 0.341, 5.603], [9.672, 5.355, 9.281], [8.141, 7.852, 7.206], [8.438, 3.978, 4.868], [1.432, 7.432, 0.536], [3.114, 9.761, 0.569], [4.162, 8.664, 3.866], [8.597, 4.223, 1.252], [8.789, 6.541, 5.154], [10.027, 2.139, 1.945], [2.836, 6.313, 8.153], [3.555, 4.431, 6.362], [7.788, 1.337, 3.717], [3.374, 3.99, 2.661], [8.749, 6.741, 1.456], [1.145, 4.692, 4.609], [2.058, 1.83, 9.626], [5.412, 3.326, 5.041], [2.48, 1.544, 2.358], [8.977, 9.118, 5.078], [7.977, 1.014, 7.444], [0.358, 2.316, 4.642], [5.844, 0.284, 2.465], [5.708, 6.58, 8.036], [4.467, 2.031, 0.794], [6.675, 7.66, 2.525], [3.486, 6.414, 2.054], [5.812, 9.394, 7.98], [3.443, 9.897, 7.041], [1.259, 1.303, 7.151], [7.528, 1.883, 0.983], [0.256, 9.948, 9.011], [1.864, 9.622, 4.984], [6.186, 6.495, 5.106], [1.657, 7.876, 3.108], [2.875, 6.932, 5.244]], "Sc": [[8.31, 9.516, 8.449], [7.33, 5.91, 6.728], [1.743, 5.669, 6.529], [1.409, 3.413, 2.945]], "Si": [[4.233, 6.156, 8.977], [7.823, 8.128, 1.39], [2.665, 8.268, 4.367], [10.03, 3.772, 5.333], [4.2, 2.943, 6.166], [1.802, 6.702, 1.906], [5.018, 0.435, 7.047], [4.361, 4.948, 1.648], [2.375, 0.753, 6.081], [9.015, 2.665, 0.828], [9.329, 7.816, 6.012], [5.814, 8.043, 8.924], [7.402, 0.748, 2.244], [9.194, 4.064, 8.279], [0.743, 1.446, 8.726], [9.652, 5.485, 0.843], [2.999, 1.304, 0.803]], "Y": [[7.651, 5.5, 3.312], [10.017, 0.402, 3.569], [2.136, 8.428, 8.91], [7.299, 2.245, 5.872], [6.59, 8.693, 4.522], [4.619, 8.557, 1.67], [4.543, 2.094, 3.243], [5.859, 3.087, 9.382], [4.408, 5.426, 4.476]]}}, "structure_relaxed_by_dft": {"cubic_cell_side_angstrom": 10.051, "positions_angstrom": {"N": [[3.249, 1.883, 5.225], [5.056, 2.064, 7.412], [7.516, 4.11, 7.806], [4.37, 7.696, 9.716], [0.201, 4.218, 6.953], [4.523, 4.812, 9.958], [0.886, 5.249, 1.812], [5.681, 4.714, 2.578], [8.43, 9.434, 2.227], [7.13, 8.433, 9.973], [9.62, 2.653, 9.242]], "O": [[0.696, 7.526, 6.767], [5.883, 0.23, 5.613], [9.568, 5.391, 9.256], [8.157, 7.876, 7.206], [8.433, 4.068, 4.91], [1.416, 7.483, 0.541], [3.134, 9.793, 0.519], [4.073, 8.68, 3.812], [8.563, 4.172, 1.226], [8.688, 6.782, 5.029], [10.043, 2.121, 1.925], [2.873, 6.328, 8.161], [3.576, 4.406, 6.391], [7.814, 1.416, 3.724], [3.304, 3.991, 2.593], [8.691, 6.695, 1.462], [1.136, 4.716, 4.598], [2.056, 1.872, 9.613], [5.4, 3.314, 5.03], [2.488, 1.538, 2.324], [9.089, 9.28, 5.226], [7.924, 1.072, 7.555], [0.316, 2.347, 4.641], [5.836, 0.337, 2.452], [5.746, 6.589, 8.061], [4.472, 2.048, 0.756], [6.596, 7.58, 2.521], [3.465, 6.397, 2.03], [5.802, 9.389, 8.026], [3.47, 9.872, 7.022], [1.287, 1.277, 7.157], [7.585, 1.78, 0.961], [0.24, 9.979, 9.04], [1.84, 9.6, 5.006], [6.191, 6.397, 5.089], [1.603, 7.829, 3.122], [2.872, 6.92, 5.251]], "Sc": [[8.32, 9.557, 8.469], [7.34, 5.923, 6.712], [1.774, 5.67, 6.562], [1.389, 3.442, 2.911]], "Si": [[4.27, 6.158, 8.978], [7.771, 8.079, 1.439], [2.628, 8.242, 4.361], [10.026, 3.811, 5.33], [4.21, 2.921, 6.154], [1.785, 6.698, 1.883], [5.057, 0.384, 7.008], [4.333, 4.92, 1.608], [2.4, 0.732, 6.075], [9.027, 2.629, 0.807], [9.358, 7.879, 6.031], [5.834, 8.051, 8.968], [7.405, 0.744, 2.3], [9.174, 4.07, 8.257], [0.75, 1.46, 8.722], [9.588, 5.456, 0.82], [3.006, 1.328, 0.766]], "Y": [[7.587, 5.439, 3.304], [0.006, 0.442, 3.595], [2.195, 8.447, 8.93], [7.288, 2.273, 5.927], [6.898, 8.656, 4.515], [4.607, 8.597, 1.711], [4.55, 2.137, 3.195], [5.88, 3.042, 9.316], [4.384, 5.42, 4.48]]}}, "run_times": ["a learned potential's quench at 7 K/ps in LAMMPS, 4 melts to a run, 4 runs (398 atoms): 3,213 to 4,668 s each on 4 vCPUs (AMD EPYC, Intel Xeon).", "a learned potential's quench of 6 small cells in LAMMPS (78 atoms): 238 s on 4 vCPUs (Intel Xeon).", "r²SCAN relaxation, 6 runs (78 atoms): 22 to 71 s each on 16 vCPUs (AMD EPYC, Intel Xeon).", "r²SCAN single point, 6 runs (78 atoms): 5 to 10 s each on 16 vCPUs (AMD EPYC, Intel Xeon).", "HSE06 single point, 6 runs (78 atoms): 12 to 39 s each on 16 vCPUs (AMD EPYC, Intel Xeon)."]}